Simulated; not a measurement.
{"formula": "Ca13In14", "space_group": "C2/m", "property": "orbital make-up of the electronic states", "method": {"name": "r²SCAN, with Löwdin's projections of the states", "program": "our DFT code", "known_error": "In our tests on 61 crystals, our DFT code and VASP agreed within 0.05 eV on a centre and 1 point on a share nine times in ten, but another choice of orbitals often changes a share by 10 to 60% of itself, and typically moves a centre by 0.1 eV, or by 0.3 for an early metal's d and 0.7 for a metal's p."}, "notes": ["Our DFT code projects the states on free atoms' orbitals, made orthogonal by Löwdin's method, and our own script averages over energy, so counts and shares are approximate.", "A shell's centre is the mean energy of the middle 80% of its filled states, over all its element's atoms, and its marks are the means around their 10% and 90% points. Its count includes its share of the bonds, so a formally empty shell has one too.", "Energies are from the Fermi level, and states are counted down to −17 eV. A shell may have gaps between its marks, so its centre is a mean and needn't be a level. Weight in a distant band can pull a mark far out, and the centre too.", "Densities of states are of both spins, and are converged to about 5%, except beside narrow peaks and in dips. Those at the Fermi level are averaged over about 0.1 eV, so beside a steep edge they take in its tail.", "The rest of the states lies in shells that aren't named, such as most elements' outer s, or in no orbital, as between the atoms. Most metals' empty p shells aren't projected on, so their neighbours' counts and shares take in part of that weight.", "The empty d shell of Ca is projected on for the shares, and not for the counts.", "The d shell of Ca is wide enough to take in part of the neighbours' states, so its weight at the Fermi level can be too high.", "These states are calculated without spin–orbit coupling, which would split In 5p."], "values": {"filled_shells": {"In 5s": {"electrons_per_atom": 1.3, "centre_eV": -5.4, "lower_mark_eV": -7.7, "upper_mark_eV": -2.1}, "In 5p": {"electrons_per_atom": 2.8, "centre_eV": -1.9, "lower_mark_eV": -5.5, "upper_mark_eV": -0.3}}, "states_at_the_fermi_level_per_eV_per_atom": 0.46, "mean_states_per_eV_per_atom_in_ranges_from_the_fermi_level": {"−1.5 to 0 eV": 0.6, "−0.3 to 0 eV": 0.55, "0 to 0.3 eV": 0.33, "0 to 1.5 eV": 0.54}, "shares_at_the_fermi_level_percent": {"In 5p": 53, "Ca 3d": 38, "In 5s": 4, "the rest": 6}, "states_at_the_fermi_level_per_eV_per_atom_of_its_element": {"Ca 3d": 0.36, "In 5s": 0.034, "In 5p": 0.46}}, "structure": {"cell": {"a": 16.029, "b": 10.195, "c": 10.079, "beta": 107.63}, "sites": [["Ca", "2a", 0, 0, 0], ["Ca", "4i", 0.1892, 0, 0.5805], ["Ca", "4i", 0.4933, 0, 0.2925], ["Ca", "8j", 0.1367, 0.2207, 0.2703], ["Ca", "8j", 0.1476, 0.2047, 0.8652], ["In", "4g", 0, 0.3403, 0], ["In", "4h", 0, 0.2249, 0.5], ["In", "4i", 0.0015, 0, 0.6813], ["In", "4i", 0.246, 0, 0.14], ["In", "4i", 0.332, 0, 0.9088], ["In", "8j", 0.166, 0.3585, 0.58]], "relaxed_in": "r²SCAN", "starting_structure": "a guess, made by putting other elements into another crystal's structure, and relaxing or resizing it with learned potentials"}, "ground_state": {"method": "r²SCAN", "program": "our DFT code", "energy_above_hull_meV_per_atom": 38, "magnetic_order": "none"}, "notes_on_the_results": {"notes": ["Within 1.5 eV of the Fermi level the density of states, per eV and atom and averaged over about 0.1 eV, is highest (0.94) at the upper end of that range. Within 1.5 eV of the Fermi level it is lowest (0.24) at +0.45 eV."]}, "run_times": {"this_property": ["Our DFT code, r²SCAN single point with density of states, 2 runs (27 atoms, 100 k-points, 448-point k-mesh for the density of states): 1.9 to 2.0 min each on 16 vCPUs (AMD EPYC).", "Of these, the runs added for the analysis of the shells (methods run: r²SCAN) used 30 vCPU-minutes.", "Of these, the runs added for the analysis of the Fermi level (methods run: r²SCAN) used 32 vCPU-minutes.", "A calculation may also rest on runs that weren't added for it."]}}